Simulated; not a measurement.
{"material": "amorphous Si₅₂Al₄₀Y₈ oxynitride with 7% N", "family": "silicate, aluminate and oxynitride glasses", "design": {"Al": 40, "Mg": 0, "Sr": 0, "La": 0, "Y": 8, "Sc": 0, "Ta": 0, "Ti": 0, "nitrogen": 7}, "nominal_atomic_percent": {"Si": 19.26, "Al": 14.81, "Y": 2.96, "O": 58.56, "N": 4.41}, "method": "One small cell of this glass, which a learned potential quenched from the melt. r²SCAN in the DFT code relaxed the atoms without spin, in a cell whose volume the potential had set, and HSE06 was run on the result. A gap lies between a cell's highest filled and lowest empty levels at Γ, so tail and defect states count. The formation energy is from the elements' crystals and O₂ and N₂ molecules, with no correction. The quench is many orders of magnitude faster than any real melt's, and the glass has no hydrogen or pores, so a deposited film may be denser or lighter. This composition may crystallise, unmix or lose nitrogen when it is really melted.", "check_against_measurements": "None of these values has been checked against measurements.", "atoms_in_the_cell": {"Al": 12, "N": 4, "O": 47, "Si": 16, "Y": 2}, "shows_crystalline_order": false, "formation_energy_ev_per_atom": -2.862, "r2scan_gap_ev": 3.934, "hse06_gap_ev": 4.868, "relaxation": {"converged": true, "steps": 8, "energy_change_ev": -0.105, "largest_force_left_ev_per_angstrom": 0.039}, "structure_from_the_learned_potential": {"cubic_cell_side_angstrom": 10.228, "positions_angstrom": {"Al": [[1.051, 7.21, 7.471], [7.328, 2.05, 7.075], [1.402, 4.003, 8.228], [0.661, 9.87, 7.408], [5.102, 10.054, 8.265], [5.226, 4.892, 2.249], [8.324, 9.727, 1.726], [9.66, 5.908, 9.358], [6.842, 2.196, 1.991], [5.664, 0.027, 5.196], [3.371, 8.351, 6.655], [8.528, 0.848, 4.378]], "N": [[4.409, 9.151, 1.88], [3.909, 0.489, 9.438], [6.934, 3.455, 8.575], [6.276, 3.286, 6.077]], "O": [[1.784, 2.404, 8.962], [0.122, 7.116, 4.231], [4.222, 6.364, 9.858], [7.942, 3.04, 0.829], [3.585, 4.441, 2.235], [1.867, 5.257, 4.017], [2.664, 7.792, 3.489], [6.77, 0.513, 8.046], [5.7, 8.797, 4.263], [0.38, 7.492, 9.415], [7.854, 0.955, 2.737], [0.146, 1.67, 1.622], [4.596, 9.708, 6.588], [3.995, 3.866, 4.707], [5.009, 1.436, 4.44], [2.08, 8.349, 0.997], [8.079, 0.162, 0.064], [2.147, 5.712, 8.144], [8.088, 7.504, 5.691], [1.977, 0.028, 2.902], [0.118, 4.32, 9.414], [7.268, 0.731, 5.621], [6.839, 5.858, 7.301], [2.043, 8.775, 7.741], [0.056, 8.514, 6.398], [8.048, 5.655, 10.006], [7.029, 8.515, 1.878], [9.502, 6.326, 7.592], [9.583, 2.131, 4.832], [5.742, 9.177, 9.745], [0.906, 3.669, 6.607], [4.541, 4.658, 7.78], [2.658, 1.679, 1.094], [5.993, 4.714, 0.708], [9.373, 10.09, 8.242], [6.108, 3.467, 3.157], [9.114, 9.442, 4.117], [5.492, 6.641, 2.492], [1.16, 0.026, 9.734], [5.662, 1.264, 1.165], [4.349, 7.232, 7.473], [9.072, 2.277, 7.379], [1.057, 1.031, 6.525], [2.189, 7.151, 5.887], [1.946, 2.668, 3.423], [7.639, 8.131, 8.368], [9.776, 8.882, 1.275]], "Si": [[2.767, 8.939, 2.343], [2.444, 1.173, 9.798], [8.0, 6.957, 7.204], [1.716, 6.806, 4.355], [0.089, 2.314, 6.262], [5.375, 2.987, 4.668], [3.816, 6.004, 8.366], [7.238, 4.149, 10.06], [9.434, 8.184, 5.041], [2.815, 4.025, 3.572], [5.652, 8.272, 2.76], [4.888, 10.227, 0.58], [1.58, 1.531, 2.321], [7.913, 9.76, 8.793], [6.109, 4.358, 7.395], [0.736, 8.748, 0.233]], "Y": [[6.16, 7.057, 0.112], [9.644, 2.03, 9.834]]}}, "structure_relaxed_by_dft": {"cubic_cell_side_angstrom": 10.228, "positions_angstrom": {"Al": [[1.045, 7.201, 7.452], [7.35, 2.075, 7.063], [1.423, 3.999, 8.251], [0.626, 9.855, 7.464], [5.106, 10.071, 8.251], [5.2, 4.9, 2.228], [8.34, 9.752, 1.756], [9.652, 5.902, 9.353], [6.829, 2.209, 1.998], [5.678, 0.043, 5.186], [3.359, 8.379, 6.64], [8.547, 0.867, 4.395]], "N": [[4.418, 9.151, 1.869], [3.903, 0.453, 9.429], [6.933, 3.464, 8.561], [6.271, 3.294, 6.06]], "O": [[1.776, 2.407, 9.036], [0.136, 7.155, 4.201], [4.248, 6.437, 9.813], [7.926, 3.057, 0.827], [3.55, 4.469, 2.224], [1.828, 5.229, 4.036], [2.698, 7.73, 3.444], [6.757, 0.543, 8.046], [5.688, 8.79, 4.274], [0.37, 7.487, 9.425], [7.856, 0.984, 2.76], [0.188, 1.605, 1.622], [4.578, 9.741, 6.577], [3.981, 3.875, 4.698], [5.015, 1.44, 4.412], [2.084, 8.36, 0.985], [8.083, 0.189, 0.09], [2.161, 5.722, 8.134], [8.092, 7.506, 5.671], [1.968, 10.204, 2.948], [0.129, 4.328, 9.418], [7.278, 0.744, 5.622], [6.837, 5.864, 7.291], [2.033, 8.749, 7.75], [0.046, 8.506, 6.406], [8.036, 5.653, 9.992], [7.032, 8.548, 1.904], [9.503, 6.314, 7.583], [9.626, 2.12, 4.862], [5.809, 9.219, 9.732], [0.949, 3.638, 6.631], [4.543, 4.666, 7.788], [2.711, 1.551, 1.122], [5.964, 4.727, 0.679], [9.309, 10.075, 8.245], [6.07, 3.479, 3.142], [9.108, 9.452, 4.112], [5.507, 6.654, 2.474], [1.13, 0.018, 9.703], [5.671, 1.268, 1.154], [4.351, 7.242, 7.407], [9.084, 2.281, 7.409], [1.054, 1.011, 6.592], [2.185, 7.173, 5.856], [1.967, 2.646, 3.399], [7.628, 8.116, 8.374], [9.766, 8.87, 1.28]], "Si": [[2.775, 8.917, 2.335], [2.444, 1.148, 9.806], [8.004, 6.956, 7.19], [1.714, 6.79, 4.334], [0.101, 2.298, 6.307], [5.35, 2.992, 4.664], [3.833, 6.03, 8.336], [7.215, 4.15, 10.051], [9.441, 8.196, 5.036], [2.802, 4.022, 3.566], [5.655, 8.282, 2.766], [4.895, 0.006, 0.574], [1.618, 1.476, 2.336], [7.852, 9.762, 8.829], [6.105, 4.359, 7.381], [0.726, 8.746, 0.239]], "Y": [[6.178, 7.057, 0.138], [9.641, 2.027, 9.867]]}}, "run_times": ["a learned potential's quench at 7 K/ps in LAMMPS, 4 melts to a run, 4 runs (400 to 402 atoms): 3,884 to 4,597 s each on 4 vCPUs (AMD EPYC).", "a learned potential's quench of 6 small cells in LAMMPS (81 atoms): 253 s on 4 vCPUs (AMD EPYC).", "r²SCAN relaxation, 6 runs (81 atoms): 35 to 66 s each on 16 vCPUs (AMD EPYC).", "r²SCAN single point, 6 runs (81 atoms): 6 to 10 s each on 16 vCPUs (AMD EPYC).", "HSE06 single point, 6 runs (81 atoms): 12 to 23 s each on 16 vCPUs (AMD EPYC)."]}